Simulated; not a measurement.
{"series": "Local modes of Ti_Hf–H_i(+1) across hosts", "what_changes": "the host", "about": "These values are gathered from the members' own records, and the series may have further members that aren't given here. A pair of members is compared in the methods that have both. The methods disagree on it if two put it in opposite orders, each by more than any stated margin, and it's otherwise too close to tell if one is within that margin. Signs are counted likewise. A percentage is null where the mean size is within the margin. Agreement between methods doesn't show that they're right.", "quantities": [{"quantity": "the harmonic wavenumber of the highest local vibrational mode of the defect's light atoms and their neighbours, in cm⁻¹", "methods_and_checks": ["Plane-wave PAW DFT in VASP, by finite displacements, in cells of 64 to 224 sites. Each method relaxes the defect itself, on one fixed lattice. A mode counts as local only outside the host's phonon bands, so a defect with none may still vibrate faster than one whose mode lies in a gap between them. Another method's value is for the mode that is highest in r²SCAN, though it may not be that method's own highest. It's r²SCAN's value times their ratio, which may be from a smaller cell or fewer k-points. A small v is a vacancy. For modes of H, r²SCAN passed a check against 43 measured lines, mostly stretches, in Si, Ge, III–V and II–VI compounds and oxides. Taking the anharmonic fundamental where one is given, it was 3.3% off on average and 12% at worst, and its changes between defects in one host were 15% off, with the right sign in all 61 that were over 3%. Ten of those stretches have only a harmonic value, which was 5% too high on average. With the same anharmonic shifts, HSE06 was about 4% off (mostly too high), PBEsol 6% (mostly too low) and RPBE 3%."], "members": [{"member": "Hf₀.₅Zr₀.₅O₂ in hafnia's polar orthorhombic form, with Hf and Zr in alternate (001) planes", "note": "In r²SCAN it lies 362% above the host's phonon bands. The light atom with the largest share is H (94%), which is nearest to O at 0.97 Å and Ti at 2.34 Å.", "r²SCAN": 3624.0, "HSE06": 3694.0, "PBEsol": 3437.0, "RPBE": 3537.0}, {"member": "hafnon, HfSiO₄", "note": "In r²SCAN it lies 202% above the host's phonon bands. The light atom with the largest share is H (94%), which is nearest to O at 0.99 Å.", "r²SCAN": 3369.0, "HSE06": 3444.0, "PBEsol": 3097.0, "RPBE": 3239.0}, {"member": "monoclinic HfO₂", "note": "In r²SCAN it lies 337% above the host's phonon bands. The light atom with the largest share is H (94%), which is nearest to O at 0.97 Å and Ti at 2.31 Å.", "r²SCAN": 3581.0, "HSE06": 3673.0, "PBEsol": 3399.0, "RPBE": 3475.0}, {"member": "polar orthorhombic HfO₂", "note": "In r²SCAN it lies 342% above the host's phonon bands. The light atom with the largest share is H (94%), which is nearest to O at 0.98 Å and Ti at 2.29 Å.", "r²SCAN": 3475.0, "HSE06": 3558.0, "PBEsol": 3223.0, "RPBE": 3378.0}], "agreement": {"margin": 10.0, "all methods": {"on_each_member's_sign": {"agree": 4, "disagree": 0}, "on_each_pair's_order": {"agree": 6, "disagree": 0}}, "HSE06 against r²SCAN": {"on_each_member's_sign": {"agree": 4, "disagree": 0}, "on_each_pair's_order": {"agree": 6, "disagree": 0}, "mean_difference": 80.0, "mean_absolute_difference_as_percent_of_the_mean_size": 2.3, "mean_absolute_difference_in_changes_between_members_as_percent_of_their_mean_size": 8.5}, "PBEsol against r²SCAN": {"on_each_member's_sign": {"agree": 4, "disagree": 0}, "on_each_pair's_order": {"agree": 6, "disagree": 0}, "mean_difference": -223.0, "mean_absolute_difference_as_percent_of_the_mean_size": 6.4, "mean_absolute_difference_in_changes_between_members_as_percent_of_their_mean_size": 38.5}, "RPBE against r²SCAN": {"on_each_member's_sign": {"agree": 4, "disagree": 0}, "on_each_pair's_order": {"agree": 6, "disagree": 0}, "mean_difference": -105.0, "mean_absolute_difference_as_percent_of_the_mean_size": 3.0, "mean_absolute_difference_in_changes_between_members_as_percent_of_their_mean_size": 15.8}}}]}